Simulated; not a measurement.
{"formula": "Ac2SnAt2", "space_group": "R-3m", "property": "electric field gradients and quadrupole couplings", "method": {"name": "r²SCAN+rVV10", "program": "dft", "known_error": "In our tests on 74 crystals, 83 quadrupole couplings of various elements lay typically 10% from the measured ones, and within 25% four times in five, though small ones can be far off."}, "notes": ["The gradients are for atoms at rest. Vzz is the tensor's principal value of largest size.", "Spin–orbit coupling is left out, which can move the gradients at and beside Sn and At. In our tests it moved some heavy elements' by next to nothing, and Bi's in Bi₂Se₃ by over half.", "We haven't compared a gradient at Ac and At with measurement, so the known error doesn't cover it.", "The remaining notes are on the crystal's structure and ground state.", "Nearly all the compounds of At from which the hull is built are copies of like elements' compounds, so a missing competing phase is likelier than usual.", "Spin–orbit coupling, left out unless a result names it, is strong in At. In our r²SCAN tests it raised four astatides' formation energies by 0.2 eV per At atom, lowered KAtF₄'s by as much, and narrowed the astatides' gaps by up to 0.9 eV.", "The ground state's two gaps alone don't show whether spin–orbit coupling has inverted the bands.", "With spin–orbit coupling a gap in r²SCAN+rVV10 is usually too narrow, unless the bands are inverted, so it needn't be nearer the real one than the gap without."], "caution": "The crystal's structure or ground state is in some doubt; see the notes after the results.", "structure": {"cell": {"a": 4.829, "c": 33.843}, "sites": [["Ac", "6c", 0, 0, 0.3874], ["Sn", "3a", 0, 0, 0], ["At", "6c", 0, 0, 0.2156]], "relaxed_in": "r²SCAN+rVV10", "starting_structure": "a guess, made by putting other elements into another crystal's structure, with its cell estimated from like compounds, by learned potentials and a fit to DFT's volumes"}, "values": {"sites": {"Ac": {"Vzz_1e21_V_per_m2": 3.09, "asymmetry": 0.0, "Vzz_axis": "along c"}, "Sn": {"Vzz_1e21_V_per_m2": 0.75, "asymmetry": 0.0}, "At": {"Vzz_1e21_V_per_m2": -1.52, "asymmetry": 0.0}}}, "ground_state": {"method": "r²SCAN+rVV10", "program": "dft", "energy_above_hull_meV_per_atom": 0, "magnetic_order": "none"}, "notes_on_the_results": {"notes": ["The remaining notes are on the crystal's structure and ground state.", "At its size, the gap in r²SCAN+rVV10 is typically 20 to 40% too narrow, by our tests, and can be under half the real one."]}, "run_times": {"this_property": ["r²SCAN+rVV10 single point with electric field gradients (5 atoms, 242 k-points): 28 s on 4 vCPUs (Intel Xeon)."]}}